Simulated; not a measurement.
{"material": "Fm-3m HfO₂(110) on Ia-3 Lu₂O₃(110)", "family": "junctions of semiconductors and insulators", "design": {"substrate": "Lu2O3", "film": "HfO2 Fm-3m", "fit": 1}, "method": "One abrupt interface between two stoichiometric slabs in vacuum, at 0 K, with the film strained to the substrate. Indices are on the axes of each space group's standard setting. Each crystal was relaxed beforehand in r²SCAN+rVV10 in VASP. The learned potential PET-MAD ranked its faces and endings, and with D3 chose the arrangement, and but for magnetic metals and some other magnets set the film's thinning and inner displacements and each slab's far face, which DFT holds as they are. r²SCAN+rVV10 in our DFT code (PAW, 480 eV, dipole correction) relaxed up to 6 Å on each side of the interface, and the same atoms of each slab alone, for up to three pairs of endings. The values are those of the pair with the highest work of separation less the cost of its two cuts, which is the potential's less what the bare slabs gain in DFT. Band edges are those of the unstrained bulk crystals in HSE06, plus any spin–orbit shift from r²SCAN in VASP, lined up by the atoms' potentials in each slab's middle, and followed to the interface along any field there.", "check_against_measurements": {"summary": "The valence offsets were compared with published measurements on 103 pairs, whatever face was measured, and the conduction offsets on 40, many of them derived from measured gaps. They were 0.91 and 0.93 eV off (root mean square). Half of the valence offsets were within 0.38 eV, but 19 missed by over 1 eV, and the worst by 3.9 eV. Sorted afterwards, those with a face that is said to be made neutral by a partly filled plane, or with a warning of a field, did no better than predicting no change, and those with a gap of over 6 eV were about 1.2 eV off. The work and the dipole are unchecked. About a fifth of the library was added after this comparison: most of its magnets, ordered alloys and semimetals, every crystal of over 24 atoms, and those with Pr, Nd or a noble gas.", "properties": {"valence offset": {"bar": "missed, with a mean error in a change of 0.92 eV, against a bar of 0.35 and 1.76 for predicting no change", "least_change_taken_as_resolved": "0.95 eV"}, "conduction offset": {"bar": "missed, with a mean error in a change of 0.70 eV, against a bar of 0.35 and 1.42 for predicting no change", "least_change_taken_as_resolved": "0.95 eV"}}}, "warnings": ["The 4f electrons of Lu are held in the core, as for a trivalent atom, by pslibrary's PAW files with an added f projector that was set by agreement with VASP.", "Only those faces of Lu₂O₃ that have small cells were tried, so it may have one of lower energy.", "Nothing tests how far the two crystals would react in time, or whether this interface could be grown. Other faces, endings or oxygen contents can give very different values."], "caution": "Some of these results are doubtful; see the notes after them.", "substrate": {"formula": "Lu2O3", "space_group": "Ia-3", "face": "(110)", "cells_in_the_ending": 1, "outer_planes_before_relaxing": "LuO₃, Lu₃O₂ at 0.4 Å, O at 0.6 Å, Lu₃O₃ at 2.0 Å", "on_the_relaxed_bare_face": "each element's outermost atom lies at a depth of 0.0 Å for O and 0.2 Å for Lu", "hse06_gap_eV": 5.72, "r2scan_rvv10_gap_without_spin_orbit_coupling_eV": 4.64, "spin_orbit_coupling_included": true, "bare_ionisation_energy_eV": 6.21, "bare_electron_affinity_eV": 0.5}, "film": {"formula": "HfO2", "space_group": "Fm-3m", "face": "(110)", "cells_in_the_ending": 1, "outer_planes_before_relaxing": "HfO₂, HfO₂ at 1.8 Å", "on_the_relaxed_bare_face": "each element's outermost atom lies at a depth of 0.0 Å for O and 0.3 Å for Hf", "note": "The lattice lengths are the unstrained crystal's, and the bare levels the strained film's.", "hse06_gap_eV": 5.43, "r2scan_rvv10_gap_without_spin_orbit_coupling_eV": 4.29, "spin_orbit_coupling_included": true, "bare_ionisation_energy_eV": 6.68, "bare_electron_affinity_eV": 1.25}, "fit": "4 cells of HfO₂(110) on 1 of Lu₂O₃(110), with [1-11] along [1-1-1], in 74.1 Å² and 232 atoms; the film is strained by +1.6% and +1.6% in the plane and −1.3% along its normal", "values": {"valence_offset_eV": 0.48, "conduction_offset_eV": 0.2, "work_of_separation_J_per_m2": 3.48, "shortest_distance_across_A": 2.06, "interface_dipole_eV": 0.95, "alignment": "staggered (type II), with the lower conduction edge in Lu₂O₃ and the higher valence edge in HfO₂"}, "standard_errors": {"work_of_separation_J_per_m2": 0.03, "valence_offset_eV": 0.08, "conduction_offset_eV": 0.08, "interface_dipole_eV": 0.19, "shortest_distance_across_A": 0.01}, "definitions": {"valence_offset_eV": "The film's valence edge less the substrate's.", "conduction_offset_eV": "The film's conduction edge less the substrate's.", "work_of_separation_J_per_m2": "The energy to part the interface into two relaxed slabs, with the film still strained.", "shortest_distance_across_A": "The shortest distance between an atom of the substrate and one of the film.", "interface_dipole_eV": "How far joining raises the film's levels against the substrate's, from where a common vacuum level puts them.", "standard_errors": "Rough allowances for tied endings, a field in a slab, charge in r²SCAN's bands or a semimetal's gap on the k-mesh. They aren't statistical, and leave out the method's own error."}, "search": ["the learned potential PET-MAD, with D3's dispersion, relaxed 32 placings of 2 pairs of endings, and has a work of separation of 3.43 J/m² for this one", "Lu₂O₃ ends, before relaxing and in one cell of its face, in LuO₃, Lu₃O₂ at 0.4 Å, O at 0.6 Å, Lu₃O₃ at 2.0 Å", "HfO₂ ends, before relaxing and in one cell of its face, in HfO₂, HfO₂ at 1.8 Å"], "other_endings": ["in the same DFT with Lu₂O₃ ending in Lu₃O₃, LuO₃ at 0.4 Å, LuO₃ at 1.8 Å, Lu₃O₂ at 2.2 Å, which ranks 0.06 J/m² behind: valence offset +0.64 eV, conduction offset +0.36 eV, dipole +1.32 eV and work of separation 3.42 J/m², with a bare ionisation energy of 6.00 eV for Lu₂O₃ and O–Lu nearest across (its joined cell's furthest atom, of O, moved 0.46 Å)", "another pair of endings ties with the first, in this ranking or in the potential's alone, so its values could have come first"], "bonding": "shortest distance across 2.06 Å (Hf–O, the film's atom first); contacts within 1.17 times their covalent radii and 0.7 Å of both atoms' shortest: Hf–O 8.1 per nm² at 2.06–2.32 Å, O–Lu 10.8 per nm² at 2.10–2.26 Å", "structure": {"cell_A": [[8.868, 0.0, 0.0], [-2.956, 8.36, 0.0], [0.0, 0.0, 50.4]], "symbols": "Lu O O O Lu Lu O O O Lu O Lu O O Lu Lu O O Lu O Lu O O O Lu Lu O O O Lu O Lu O O Lu Lu O O Lu O Lu O O O Lu Lu O O O Lu O Lu O O Lu Lu O O Lu O Lu O O O Lu Lu O O O Lu O Lu O O Lu Lu O O Lu O Lu O O O Lu Lu O O O Lu O Lu O O Lu Lu O O Lu O Hf O O Hf O O Hf O O Hf O O Hf O O Hf O O Hf O O Hf O O Hf O O Hf O O Hf O O Hf O O Hf O O Hf O O Hf O O Hf O O Hf O O Hf O O Hf O O Hf O O Hf O O Hf O O Hf O O Hf O O Hf O O Hf O O Hf O O Hf O O Hf O O Hf O O Hf O O Hf O O Hf O O Hf O O Hf O O Hf O O Hf O O Hf O O Hf O O Hf O O Hf O O Hf O O Hf O O Hf O O", "substrate_atoms": 100, "positions_from_the_learned_potential_A": [[1.67, 4.94, 7.15], [5.23, 7.74, 7.08], [4.97, 0.75, 7.08], [3.8, 4.96, 7.15], [4.21, 2.81, 7.34], [-1.71, 7.02, 7.36], [6.28, 3.16, 7.47], [1.95, 2.93, 7.42], [-0.44, 5.33, 7.24], [7.05, 1.13, 7.52], [-0.74, 8.27, 8.69], [4.24, 6.38, 8.65], [1.95, 6.17, 8.82], [-0.46, 2.19, 8.97], [-1.44, 4.14, 8.91], [1.44, 8.33, 8.99], [6.37, 6.11, 9.08], [3.9, 2.1, 9.33], [1.64, 1.95, 9.29], [6.57, 0.08, 9.35], [-1.29, 7.15, 10.65], [6.37, 3.15, 10.7], [3.95, 5.44, 10.67], [-0.45, 5.08, 10.79], [1.68, 5.51, 10.88], [7.56, 1.33, 10.86], [1.97, 3.37, 10.95], [0.81, 7.6, 11.03], [0.82, 0.75, 11.05], [4.25, 3.29, 11.1], [3.79, 8.36, 12.37], [7.19, 4.32, 12.45], [-2.25, 6.5, 12.45], [3.66, 1.77, 12.6], [4.43, 6.27, 12.69], [1.48, 2.09, 12.69], [-0.7, 2.41, 12.77], [2.25, 6.04, 12.92], [1.67, 8.22, 12.93], [5.08, 4.18, 13.01], [7.59, 0.91, 14.26], [2.12, 3.41, 14.34], [-0.83, 4.95, 14.34], [0.97, 0.82, 14.42], [-1.67, 7.04, 14.5], [4.24, 2.86, 14.5], [0.45, 7.46, 14.58], [4.94, 7.13, 14.66], [5.46, 1.05, 14.66], [1.28, 5.36, 14.74], [5.21, 4.09, 15.99], [1.28, 2.23, 16.07], [7.9, 2.05, 16.08], [2.51, 6.41, 16.23], [4.43, -0.0, 16.31], [-1.48, 4.18, 16.31], [3.4, 1.95, 16.39], [-1.98, 6.31, 16.54], [4.63, 6.13, 16.55], [0.7, 4.27, 16.63], [4.63, 3.0, 17.88], [0.45, 7.31, 17.96], [0.97, 1.23, 17.96], [5.46, 0.9, 18.04], [7.59, 1.32, 18.12], [1.67, 5.5, 18.12], [4.94, 7.54, 18.2], [6.74, 3.41, 18.28], [3.79, 4.95, 18.28], [-1.67, 7.45, 18.36], [0.84, 4.19, 19.62], [4.23, 0.14, 19.73], [3.65, 2.34, 19.7], [6.62, 5.94, 19.85], [1.47, 2.1, 19.94], [4.44, 6.26, 19.99], [2.26, 6.6, 20.05], [8.15, 1.84, 20.17], [-1.28, 4.04, 20.18], [2.12, 0.01, 20.29], [1.68, 5.12, 21.59], [5.1, 7.57, 21.64], [4.97, 0.75, 21.67], [3.92, 5.02, 21.75], [4.21, 2.88, 21.75], [-1.66, 7.02, 21.77], [6.35, 3.26, 21.82], [1.92, 2.96, 21.91], [-0.43, 5.21, 21.91], [7.13, 1.13, 21.97], [-0.78, 8.22, 23.39], [4.27, 6.41, 23.54], [1.93, 6.14, 23.57], [-0.55, 2.06, 23.59], [-1.42, 4.1, 23.56], [4.41, 0.04, 23.82], [6.44, 6.04, 23.64], [3.86, 2.26, 23.79], [1.59, 1.93, 23.79], [6.57, 0.1, 23.77], [4.19, 2.81, 42.99], [6.42, 2.82, 43.26], [-0.88, 5.03, 43.32], [7.19, 3.9, 41.74], [6.36, 5.87, 41.51], [7.87, 1.74, 41.44], [7.45, 1.14, 39.47], [6.87, 3.45, 39.68], [-0.51, 5.57, 39.51], [-1.44, 4.25, 37.83], [0.77, 4.24, 37.83], [5.22, 4.26, 37.83], [7.43, 1.11, 36.07], [6.68, 3.2, 36.07], [-0.69, 5.3, 36.07], [-1.44, 4.25, 34.31], [0.77, 4.24, 34.31], [-0.69, 2.17, 34.31], [7.43, 1.11, 32.56], [6.68, 3.2, 32.56], [-0.69, 5.3, 32.56], [-1.44, 4.25, 30.8], [0.77, 4.24, 30.8], [-0.69, 2.17, 30.8], [7.36, 1.11, 29.08], [6.6, 3.01, 28.98], [-0.91, 5.16, 29.0], [-1.39, 4.3, 27.17], [0.85, 4.49, 27.33], [-0.62, 2.4, 26.96], [7.41, 1.04, 25.47], [6.43, 3.18, 25.23], [-0.54, 5.07, 25.29], [7.15, 0.72, 42.99], [0.51, 0.73, 43.26], [2.08, 2.94, 43.32], [1.27, 1.81, 41.74], [0.45, 3.78, 41.51], [-1.0, 8.01, 41.44], [-1.42, 7.41, 39.47], [0.95, 1.36, 39.68], [2.45, 3.48, 39.51], [1.52, 2.16, 37.83], [3.73, 2.15, 37.83], [-0.69, 2.17, 37.83], [-1.44, 7.38, 36.07], [0.77, 1.11, 36.07], [2.26, 3.21, 36.07], [1.52, 2.16, 34.31], [3.73, 2.15, 34.31], [2.26, 0.08, 34.31], [-1.44, 7.38, 32.56], [0.77, 1.11, 32.56], [2.26, 3.21, 32.56], [1.52, 2.16, 30.8], [3.73, 2.15, 30.8], [2.26, 0.08, 30.8], [-1.44, 7.37, 28.99], [0.54, 1.0, 28.97], [2.13, 3.04, 29.05], [1.46, 2.13, 27.24], [3.68, 2.43, 27.22], [2.45, 0.35, 27.64], [-1.56, 7.17, 25.18], [0.88, 0.8, 25.59], [1.91, 3.27, 25.4], [1.24, 4.9, 42.99], [3.47, 4.91, 43.26], [5.03, 7.12, 43.32], [4.23, 5.99, 41.74], [3.4, 7.96, 41.51], [4.91, 3.83, 41.44], [4.49, 3.23, 39.47], [3.91, 5.54, 39.68], [5.4, 7.66, 39.51], [4.47, 6.34, 37.83], [-2.18, 6.33, 37.83], [2.26, 6.35, 37.83], [4.47, 3.2, 36.07], [3.73, 5.29, 36.07], [5.22, 7.39, 36.07], [4.47, 6.34, 34.31], [-2.18, 6.33, 34.31], [5.22, 4.26, 34.31], [4.47, 3.2, 32.56], [3.73, 5.29, 32.56], [5.22, 7.39, 32.56], [4.47, 6.34, 30.8], [-2.18, 6.33, 30.8], [5.22, 4.26, 30.8], [4.46, 3.21, 29.04], [3.58, 5.14, 28.99], [5.21, 7.11, 28.99], [4.56, 6.37, 27.18], [-1.96, 6.48, 27.08], [5.36, 4.42, 27.28], [4.44, 3.16, 25.55], [3.77, 5.07, 25.25], [5.11, 7.32, 25.43], [-1.72, 6.99, 42.99], [0.51, 7.0, 43.26], [5.03, 0.85, 43.32], [1.27, 8.08, 41.74], [3.4, 1.69, 41.51], [1.96, 5.92, 41.44], [1.53, 5.32, 39.47], [0.95, 7.63, 39.68], [5.4, 1.39, 39.51], [4.47, 0.07, 37.83], [6.68, 0.06, 37.83], [2.26, 0.08, 37.83], [1.52, 5.29, 36.07], [0.77, 7.38, 36.07], [5.22, 1.12, 36.07], [4.47, 0.07, 34.31], [6.68, 0.06, 34.31], [2.26, 6.35, 34.31], [1.52, 5.29, 32.56], [0.77, 7.38, 32.56], [5.22, 1.12, 32.56], [4.47, 0.07, 30.8], [6.68, 0.06, 30.8], [2.26, 6.35, 30.8], [1.51, 5.21, 29.12], [0.74, 7.13, 29.01], [5.07, 0.99, 29.0], [4.41, 0.01, 27.28], [6.95, 0.18, 27.31], [2.47, 6.51, 27.03], [1.57, 5.36, 25.55], [0.53, 7.35, 25.6], [5.2, 1.01, 25.68]], "relaxed_positions_A": [[1.67, 4.94, 7.15], [5.23, 7.74, 7.08], [4.97, 0.75, 7.08], [3.8, 4.96, 7.15], [4.21, 2.81, 7.34], [-1.71, 7.02, 7.36], [6.28, 3.16, 7.47], [1.95, 2.93, 7.42], [-0.44, 5.33, 7.24], [7.05, 1.13, 7.52], [-0.74, 8.27, 8.69], [4.24, 6.38, 8.65], [1.95, 6.17, 8.82], [-0.46, 2.19, 8.97], [-1.44, 4.14, 8.91], [1.44, 8.33, 8.99], [6.37, 6.11, 9.08], [3.9, 2.1, 9.33], [1.64, 1.95, 9.29], [6.57, 0.08, 9.35], [-1.29, 7.15, 10.65], [6.37, 3.15, 10.7], [3.95, 5.44, 10.67], [-0.45, 5.08, 10.79], [1.68, 5.51, 10.88], [7.56, 1.33, 10.86], [1.97, 3.37, 10.95], [0.81, 7.6, 11.03], [0.82, 0.75, 11.05], [4.25, 3.29, 11.1], [3.79, 8.36, 12.37], [7.19, 4.32, 12.45], [-2.25, 6.5, 12.45], [3.66, 1.77, 12.6], [4.43, 6.27, 12.69], [1.48, 2.09, 12.69], [-0.7, 2.41, 12.77], [2.25, 6.04, 12.92], [1.67, 8.22, 12.93], [5.08, 4.18, 13.01], [7.59, 0.91, 14.26], [2.12, 3.41, 14.34], [-0.83, 4.95, 14.34], [0.97, 0.82, 14.42], [-1.67, 7.04, 14.5], [4.24, 2.86, 14.5], [0.45, 7.46, 14.58], [4.94, 7.13, 14.66], [5.46, 1.05, 14.66], [1.28, 5.36, 14.74], [5.21, 4.09, 15.99], [1.28, 2.23, 16.07], [7.9, 2.05, 16.08], [2.51, 6.41, 16.23], [4.43, 0.0, 16.31], [-1.48, 4.18, 16.31], [3.4, 1.95, 16.39], [-1.98, 6.31, 16.54], [4.63, 6.13, 16.55], [0.7, 4.27, 16.63], [4.63, 3.0, 17.88], [0.45, 7.31, 17.96], [0.97, 1.23, 17.96], [5.46, 0.9, 18.04], [7.59, 1.32, 18.12], [1.67, 5.5, 18.12], [4.94, 7.54, 18.2], [6.74, 3.41, 18.28], [3.79, 4.95, 18.28], [-1.67, 7.45, 18.36], [0.85, 4.19, 19.61], [4.22, 0.14, 19.7], [3.65, 2.32, 19.68], [6.62, 5.94, 19.84], [1.47, 2.1, 19.91], [4.43, 6.26, 19.95], [2.26, 6.6, 20.03], [8.17, 1.86, 20.15], [-1.26, 4.04, 20.15], [2.11, 0.01, 20.26], [1.69, 5.11, 21.53], [5.1, 7.56, 21.6], [4.98, 0.76, 21.63], [3.91, 5.02, 21.7], [4.21, 2.88, 21.7], [-1.67, 7.01, 21.72], [6.36, 3.25, 21.78], [1.94, 2.96, 21.87], [-0.42, 5.21, 21.88], [7.13, 1.14, 21.92], [-0.78, 8.22, 23.32], [4.26, 6.43, 23.45], [1.95, 6.17, 23.49], [-0.54, 2.08, 23.52], [-1.42, 4.1, 23.49], [4.42, 0.05, 23.75], [6.42, 6.03, 23.56], [3.85, 2.24, 23.72], [1.59, 1.92, 23.72], [6.56, 0.11, 23.71], [4.2, 2.82, 42.9], [6.43, 2.84, 43.17], [-0.87, 5.05, 43.23], [7.19, 3.92, 41.65], [6.37, 5.88, 41.41], [7.88, 1.75, 41.34], [7.45, 1.16, 39.38], [6.87, 3.46, 39.59], [-0.5, 5.58, 39.42], [-1.43, 4.26, 37.74], [0.78, 4.26, 37.74], [5.23, 4.27, 37.74], [7.44, 1.13, 35.98], [6.69, 3.21, 35.98], [-0.69, 5.32, 35.98], [-1.43, 4.26, 34.22], [0.78, 4.26, 34.22], [-0.69, 2.18, 34.22], [7.44, 1.13, 32.46], [6.69, 3.21, 32.46], [-0.69, 5.32, 32.46], [-1.43, 4.26, 30.71], [0.78, 4.26, 30.71], [-0.69, 2.18, 30.71], [7.37, 1.13, 28.97], [6.6, 3.03, 28.91], [-0.89, 5.17, 28.91], [-1.38, 4.31, 27.07], [0.85, 4.48, 27.24], [-0.64, 2.39, 26.93], [7.42, 1.04, 25.39], [6.44, 3.19, 25.16], [-0.53, 5.09, 25.19], [7.16, 0.73, 42.9], [0.52, 0.75, 43.17], [2.08, 2.96, 43.23], [1.28, 1.83, 41.65], [0.46, 3.79, 41.41], [-0.99, 8.02, 41.34], [-1.41, 7.43, 39.38], [0.96, 1.37, 39.59], [2.46, 3.49, 39.42], [1.53, 2.17, 37.74], [3.74, 2.17, 37.74], [-0.69, 2.18, 37.74], [-1.43, 7.4, 35.98], [0.78, 1.12, 35.98], [2.27, 3.23, 35.98], [1.53, 2.17, 34.22], [3.74, 2.17, 34.22], [2.27, 0.09, 34.22], [-1.43, 7.4, 32.46], [0.78, 1.12, 32.46], [2.27, 3.23, 32.46], [1.53, 2.17, 30.71], [3.74, 2.17, 30.71], [2.27, 0.09, 30.71], [-1.43, 7.39, 28.89], [0.56, 1.0, 28.89], [2.13, 3.06, 28.96], [1.47, 2.15, 27.15], [3.67, 2.47, 27.13], [2.46, 0.37, 27.55], [-1.55, 7.17, 25.09], [0.88, 0.81, 25.52], [1.89, 3.28, 25.3], [1.25, 4.91, 42.9], [3.47, 4.93, 43.17], [5.04, 7.14, 43.23], [4.24, 6.01, 41.65], [3.41, 7.98, 41.41], [4.92, 3.84, 41.34], [4.5, 3.25, 39.38], [3.92, 5.55, 39.59], [5.41, 7.67, 39.42], [4.48, 6.35, 37.74], [-2.17, 6.35, 37.74], [2.27, 6.36, 37.74], [4.48, 3.22, 35.98], [3.74, 5.3, 35.98], [5.23, 7.41, 35.98], [4.48, 6.35, 34.22], [-2.17, 6.35, 34.22], [5.23, 4.27, 34.22], [4.48, 3.22, 32.46], [3.74, 5.3, 32.46], [5.23, 7.41, 32.46], [4.48, 6.35, 30.71], [-2.17, 6.35, 30.71], [5.23, 4.27, 30.71], [4.47, 3.22, 28.94], [3.6, 5.15, 28.91], [5.22, 7.12, 28.9], [4.57, 6.37, 27.09], [-1.95, 6.48, 27.0], [5.37, 4.42, 27.2], [4.45, 3.16, 25.47], [3.78, 5.08, 25.18], [5.12, 7.33, 25.34], [-1.71, 7.0, 42.9], [0.52, 7.02, 43.17], [5.04, 0.87, 43.23], [1.28, 8.1, 41.65], [3.41, 1.7, 41.41], [1.97, 5.93, 41.34], [1.54, 5.34, 39.38], [0.96, 7.64, 39.59], [5.41, 1.4, 39.42], [4.48, 0.08, 37.74], [6.69, 0.08, 37.74], [2.27, 0.09, 37.74], [1.53, 5.31, 35.98], [0.78, 7.39, 35.98], [5.23, 1.14, 35.98], [4.48, 0.08, 34.22], [6.69, 0.08, 34.22], [2.27, 6.36, 34.22], [1.53, 5.31, 32.46], [0.78, 7.39, 32.46], [5.23, 1.14, 32.46], [4.48, 0.08, 30.71], [6.69, 0.08, 30.71], [2.27, 6.36, 30.71], [1.52, 5.22, 29.01], [0.74, 7.14, 28.93], [5.08, 1.01, 28.91], [4.42, 0.0, 27.2], [6.94, 0.17, 27.22], [2.47, 6.5, 26.97], [1.58, 5.37, 25.46], [0.54, 7.36, 25.52], [5.2, 1.03, 25.61]], "largest_force_eV_per_A": 0.012}, "notes_on_the_results": {"known_limit": "Where our DFT code holds a lanthanide's 4f shell in the core, it uses pslibrary's PAW files with an added f projector. That projector was set by agreement with VASP, so a repeat in VASP isn't wholly independent. Our DFT code often warns that a k-mesh, which is shifted off Γ, lacks the crystal's symmetry. For 107 bulk crystals with that warning, the HSE06 gaps were within 0.1 eV of VASP's. Its effect on the slabs is untested. "}, "run_times": ["structure search with the learned potential PET-MAD and D3 (232 atoms): 822 s on 16 vCPUs (AMD EPYC).", "r²SCAN+rVV10 potentials and edges of a bulk crystal in our DFT code (40 atoms): 13 s on 16 vCPUs (AMD EPYC).", "HSE06 band edges of a bulk crystal in our DFT code (40 atoms): 102 s on 60 vCPUs (AMD EPYC).", "r²SCAN+rVV10 potentials and edges of a bulk crystal in our DFT code (3 atoms): 7 s on 16 vCPUs (Intel Xeon).", "HSE06 band edges of a bulk crystal in our DFT code (3 atoms): 8 s on 16 vCPUs (Intel Xeon).", "r²SCAN+rVV10 relaxation of a slab in our DFT code, 6 runs (100 to 232 atoms): 247 to 4,788 s each on 16 vCPUs (AMD EPYC, Intel Xeon).", "r²SCAN+rVV10 single point of a slab in our DFT code, 2 runs (232 atoms): 1,275 to 2,590 s each on 60 vCPUs (AMD EPYC, Intel Xeon).", "r²SCAN+rVV10 single point of a slab in our DFT code, 2 runs (100 atoms): 325 to 335 s each on 16 vCPUs (AMD EPYC).", "r²SCAN+rVV10 relaxation of a slab in our DFT code (132 atoms): 180 s on 16 vCPUs (Intel Xeon).", "r²SCAN+rVV10 single point of a slab in our DFT code (132 atoms): 193 s on 16 vCPUs (Intel Xeon)."]}